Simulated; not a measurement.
{"material": "amorphous Si₃N₂O₃ on Si(001), slab 1 of 3", "what": "A dielectric film's permittivity, and the inverse capacitance of its ideal interface, calculated in r²SCAN+rVV10", "check_against_measurements": "Neither the interface capacitance nor the permittivity was checked against measurements on such a channel. On six capacitors the same method's interface capacitance failed its check, doing worse than guessing. So it is only this model interface's, and shouldn't be taken for a real device's.", "starting_cell": "A slab has 21 Å of the channel, at r²SCAN's lattice from VASP, under 14 Å of the insulator, in a cell of 59 Å² with vacuum on both sides. Hydrogen closes the channel's back, and one of its deep planes is held. The film is one small network of tetrahedra, which stands in for the glass but repeats with the cell. Its own bonds all join a cation to an anion, hydrogen closes its top, and the interface is abrupt, with no interlayer. By our own rule, the channel's 8 cut bonds go to the film's anions. 16 networks were annealed by switching bonds under a model of springs. The learned potential PET-MAD relaxed 12 of low energy, of which 12 kept their bonds. r²SCAN in our DFT code (PAW, 500 eV) relaxed the lowest 3 of those to 0.04 eV/Å. The runs that made it aren't among those below.", "relaxation": "r²SCAN+rVV10 in our DFT code relaxed that cell again, to 0.01 eV/Å, on r²SCAN's lattice, at which it leaves the channel in slight tension (about 0.6% in Ge), with no spin and with only its lowest 3 Å held. No atom moved more than 0.22 Å. It wasn't searched for unstable modes.", "warnings": ["The channel is only about 2 to 3 nm thick, so it is a quantum well and not a wafer's inversion layer. The inverse capacitance includes the carriers' depth in it, and so depends on its thickness, on their sign and density, and on whether the interface holds them. In many such cells they spread through the whole well.", "The k-mesh is too coarse to resolve the subbands away from Γ, or any other valleys, and there is no spin–orbit coupling. Neither effect was tested.", "So small a cell of a glass gives only rough values."], "definitions": "The permittivity is along the film's normal. For a film of thickness t, 1/C per area is t/(ε ε₀) plus this one interface's inverse capacitance, and a capacitor's other interface adds its own. t counts from an arbitrary plane between the two sides, at the height 28.13 Å in the structure below, and each Å by which that plane is moved into the film adds 11.29/ε m²/F. A negative value only means that the film acts thinner than t. The added oxide thickness is the same quantity in Å of SiO₂. The channel's quantum capacitance is left out, and is a further term in series, which can be far larger.", "with_relaxed_ions": {"method": "r²SCAN+rVV10, on 4×4 k-points with 0.026 eV of Fermi–Dirac smearing. A charged sheet over the film draws in 3×10¹² electrons per cm², and the values come from a straight line through the potential's change in the film. The ions relax in its field, at 0 K, with the film free along its normal and in shear but clamped in its plane. Constant forces cancel those that the first relaxation left.", "program": "Our DFT code (PAW, 500 eV)", "known_error": "The inverse capacitance depends on the model by several m²/F. Two of CaF₂ on Si(111), with 20 and 30 Å of Si, differ by 3.2. Four of SiO₂ on Si(001), with different bonding, were nearly 5 apart in a trial, which missed our bar of 2.9. The permittivity's error is unknown here. In thicker, unstrained crystalline films on metals it was a median of 4% from measurements, but four of five above 30 were 18 to 110% too high.", "warnings": ["Some of these results are doubtful; see the notes after them."], "why_null": "The film is too thin or uneven for one permittivity, which varies by 7% in its middle. The inverse capacitance's own estimated error is 1.0 m²/F.", "errors_from_the_lines_bend_and_any_leak_alone": {"permittivity": 0.4, "inverse_capacitance_m2_per_F": 1.0}, "static_permittivity": null, "inverse_interface_capacitance_m2_per_F": null, "added_oxide_thickness_A": null, "notes_on_the_results": {"warnings": ["The gate stack's results may be inaccurate because the permittivity varies by 6.9% near the middle of the film. Use a thicker film of one material."]}}, "with_frozen_ions": {"method": "r²SCAN+rVV10, on 4×4 k-points with 0.026 eV of Fermi–Dirac smearing. A charged sheet over the film draws in 3×10¹² electrons per cm², and the values come from a straight line through the potential's change in the film. The ions are frozen.", "program": "Our DFT code (PAW, 500 eV)", "known_error": "The inverse capacitance depends on the model by several m²/F. Two of CaF₂ on Si(111), with 20 and 30 Å of Si, differ by 3.2. Four of SiO₂ on Si(001), with different bonding, were nearly 5 apart in a trial, which missed our bar of 2.9. The permittivity's error is unknown here. In thicker, unstrained crystalline films on metals it was 5% too high on average.", "warnings": ["Some of these results are doubtful; see the notes after them."], "why_null": "The film is too thin or uneven for one permittivity, which varies by 6% in its middle. The inverse capacitance's own estimated error is 1.7 m²/F.", "errors_from_the_lines_bend_and_any_leak_alone": {"permittivity": 0.2, "inverse_capacitance_m2_per_F": 2.0}, "electronic_permittivity": null, "inverse_interface_capacitance_m2_per_F": null, "added_oxide_thickness_A": null, "notes_on_the_results": {"warnings": ["The gate stack's results may be inaccurate because the permittivity varies by 6.1% near the middle of the film. Use a thicker film of one material."]}}, "structure": {"about": "As relaxed above.", "cell_in_the_plane_A": [[7.693, 0.0], [0.0, 7.693]], "symbols": "Si Si Si Si Si Si Si Si Si Si Si Si Si Si Si Si Si Si Si Si Si Si Si Si Si Si Si Si Si Si Si Si Si Si Si Si Si Si Si Si Si Si Si Si Si Si Si Si Si Si Si Si Si Si Si Si Si Si Si Si Si Si Si Si H H H H H H H H Si Si Si Si Si Si Si Si Si Si Si Si Si Si Si Si Si Si Si Si Si Si Si Si O O O O O O O O O O O O O O O O O O O O O O O O O N N N N N N N N N N N N N N N N N H H H H H", "positions_A": "0.64 3.93 27.67; 0.21 7.65 27.92; 3.35 7.56 27.77; 3.68 3.77 27.55; 0.13 5.82 26.36; 0.01 1.92 26.58; 3.73 5.75 26.30; 3.82 1.77 26.40; 1.91 5.85 24.86; 1.87 1.90 25.07; 5.79 5.75 25.12; 5.80 1.87 25.14; 1.88 3.82 23.68; 1.93 0.08 23.58; 5.82 7.67 23.74; 5.76 3.81 23.77; 7.65 3.82 22.35; 7.68 7.69 22.29; 3.91 0.03 22.34; 3.85 3.83 22.37; 7.68 5.75 20.98; 7.66 1.93 20.95; 3.86 5.77 21.01; 3.88 1.94 20.97; 1.93 5.76 19.65; 1.93 1.92 19.63; 5.76 5.76 19.62; 5.77 1.94 19.58; 1.93 3.84 18.27; 1.92 7.69 18.28; 5.76 7.69 18.26; 5.77 3.86 18.24; 0.01 3.85 16.90; 7.70 7.69 16.91; 3.84 7.69 16.91; 3.84 3.85 16.89; 0.01 5.77 15.54; 7.70 1.92 15.55; 3.84 5.77 15.54; 3.84 1.92 15.55; 1.92 5.77 14.18; 1.92 1.92 14.19; 5.77 5.77 14.19; 5.77 1.92 14.19; 1.92 3.84 12.83; 1.92 7.69 12.82; 5.77 7.69 12.83; 5.77 3.84 12.83; 7.69 3.85 11.47; 7.69 7.69 11.47; 3.85 7.69 11.47; 3.85 3.85 11.47; 0.00 5.77 10.11; 0.00 1.92 10.11; 3.85 5.77 10.12; 3.85 1.92 10.11; 1.92 5.77 8.76; 1.92 1.92 8.76; 5.77 5.77 8.76; 5.77 1.92 8.75; 1.92 3.85 7.41; 1.92 0.00 7.41; 5.77 0.00 7.41; 5.77 3.85 7.41; 0.80 3.85 6.50; 3.05 3.85 6.50; 0.80 0.00 6.50; 3.05 0.00 6.50; 4.64 0.00 6.50; 6.90 0.00 6.50; 4.64 3.85 6.50; 6.90 3.85 6.50; 2.44 5.60 41.27; 1.99 6.85 38.64; 1.31 1.24 32.04; 6.28 1.81 36.74; 5.99 2.23 31.87; 5.93 0.88 40.58; 7.33 3.16 38.98; 2.25 3.65 30.19; 3.98 1.47 38.42; 6.77 0.81 34.10; 0.43 5.71 34.50; 1.82 6.05 31.83; 1.40 1.71 37.26; 2.02 0.47 34.78; 4.14 0.04 32.72; 4.55 4.83 31.80; 5.60 3.79 34.60; 5.53 7.30 30.12; 6.75 5.97 39.23; 6.08 4.30 29.63; 7.39 4.45 41.75; 2.50 4.04 38.68; 2.97 5.49 36.03; 4.99 4.27 37.47; 1.28 7.48 31.31; 6.73 4.95 34.76; 5.52 5.66 38.20; 2.40 6.83 40.22; 2.46 4.29 40.29; 6.88 7.63 29.24; 4.99 3.97 28.50; 6.30 7.01 40.37; 7.63 1.03 37.13; 5.05 0.91 37.32; 3.02 7.03 35.43; 0.39 6.53 38.50; 4.48 1.14 39.92; 4.28 7.38 29.09; 1.80 7.64 28.35; 1.57 4.97 35.40; 1.59 5.05 30.62; 1.59 2.35 30.90; 3.73 3.76 30.86; 6.37 2.96 30.50; 7.05 1.80 39.84; 7.46 4.55 28.89; 0.87 5.44 32.97; 1.96 1.81 35.72; 5.37 7.65 33.84; 7.11 4.49 40.03; 2.20 3.65 28.47; 1.18 3.09 38.25; 5.64 5.61 30.68; 3.52 6.13 32.35; 0.38 7.46 34.67; 2.64 0.91 33.22; 6.19 2.17 35.08; 2.74 5.53 37.78; 1.02 5.46 42.19; 4.41 4.48 35.81; 6.36 3.28 37.57; 5.06 0.76 31.41; 7.40 1.59 32.69; 2.47 0.70 38.11; 3.86 3.18 38.24; 5.26 3.59 32.89; 0.86 6.12 42.94; 6.20 4.92 42.50; 3.64 5.72 42.10; 5.89 1.16 42.02; 7.67 3.04 42.09"}, "run_times": ["r²SCAN+rVV10 relaxation of the stack in our DFT code (143 atoms): 248 s on 32 vCPUs (AMD EPYC).", "r²SCAN+rVV10 gating of the stack with frozen ions in our DFT code (143 atoms): 544 s on 16 vCPUs (AMD EPYC).", "r²SCAN+rVV10 gating of the stack with relaxed ions in our DFT code (143 atoms): 925 s on 32 vCPUs (AMD EPYC)."]}